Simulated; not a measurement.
{"material": "P-4m2 InGaP₂(112) [zincblende (110)] on F-43m InSb(110)", "family": "junctions of semiconductors and insulators", "design": {"substrate": "InSb", "film": "InGaP2", "fit": 1}, "method": "One abrupt interface between two stoichiometric slabs in vacuum, at 0 K, with the film strained to the substrate. Indices are on the axes of each space group's standard setting. Each crystal was relaxed beforehand in r²SCAN+rVV10 in VASP. The learned potential PET-MAD ranked its faces and endings, and with D3 chose the arrangement, and but for magnetic metals and some other magnets set the film's thinning and inner displacements and each slab's far face, which DFT holds as they are. r²SCAN+rVV10 in our DFT code (PAW, 480 eV, dipole correction) relaxed up to 6 Å on each side of the interface, and the same atoms of each slab alone, for up to three pairs of endings. The values are those of the pair with the highest work of separation less the cost of its two cuts, which is the potential's less what the bare slabs gain in DFT. Band edges are those of the unstrained bulk crystals in HSE06, plus any spin–orbit shift from r²SCAN in VASP, lined up by the atoms' potentials in each slab's middle, and followed to the interface along any field there.", "check_against_measurements": {"summary": "The valence offsets were compared with published measurements on 103 pairs, whatever face was measured, and the conduction offsets on 40, many of them derived from measured gaps. They were 0.91 and 0.93 eV off (root mean square). Half of the valence offsets were within 0.38 eV, but 19 missed by over 1 eV, and the worst by 3.9 eV. Sorted afterwards, those with a face that is said to be made neutral by a partly filled plane, or with a warning of a field, did no better than predicting no change, and those with a gap of over 6 eV were about 1.2 eV off. The work and the dipole are unchecked. About a fifth of the library was added after this comparison: most of its magnets, ordered alloys and semimetals, every crystal of over 24 atoms, and those with Pr, Nd or a noble gas.", "properties": {"valence offset": {"bar": "missed, with a mean error in a change of 0.92 eV, against a bar of 0.35 and 1.76 for predicting no change", "least_change_taken_as_resolved": "0.95 eV"}, "conduction offset": {"bar": "missed, with a mean error in a change of 0.70 eV, against a bar of 0.35 and 1.42 for predicting no change", "least_change_taken_as_resolved": "0.95 eV"}}}, "known_limit": "Our DFT code often warns that a k-mesh, which is shifted off Γ, lacks the crystal's symmetry. For 107 bulk crystals with that warning, the HSE06 gaps were within 0.1 eV of VASP's. Its effect on the slabs is untested.", "warnings": ["InGaP₂ is a small ordered cell, which stands for a crystal whose mixed atoms are usually disordered. Its gap and band edges may differ from a random one's by a few tenths of an eV.", "Nothing tests how far the two crystals would react in time, or whether this interface could be grown. Other faces, endings or oxygen contents can give very different values."], "caution": "Some of these results are doubtful; see the notes after them.", "substrate": {"formula": "InSb", "space_group": "F-43m", "lattice_lengths_A": [6.528, 6.528, 6.528], "face": "(110)", "cells_in_the_ending": 1, "outer_planes_before_relaxing": "InSb, InSb at 2.3 Å", "on_the_relaxed_bare_face": "each element's outermost atom lies at a depth of 0.0 Å for Sb and 0.8 Å for In", "hse06_gap_eV": 0.09, "r2scan_rvv10_gap_without_spin_orbit_coupling_eV": 0.09, "spin_orbit_coupling_included": true, "bare_ionisation_energy_eV": 4.59, "bare_electron_affinity_eV": 4.5}, "film": {"formula": "InGaP2", "space_group": "P-4m2", "lattice_lengths_A": [3.985, 3.985, 5.709], "face": "(112)", "cells_in_the_ending": 1, "outer_planes_before_relaxing": "InGaP₂, InGaP₂ at 2.1 Å", "on_the_relaxed_bare_face": "each element's outermost atom lies at a depth of 0.0 Å for P, 0.7 Å for In and 0.8 Å for Ga", "note": "The lattice lengths are the unstrained crystal's, and the bare levels the strained film's.", "hse06_gap_eV": 1.78, "r2scan_rvv10_gap_without_spin_orbit_coupling_eV": 1.39, "spin_orbit_coupling_included": true, "bare_ionisation_energy_eV": 5.56, "bare_electron_affinity_eV": 3.78}, "fit": "2 cells of InGaP₂(112) on 3 of InSb(110), with [11-1] along [1-1-2], in 90.4 Å² and 148 atoms; the film is strained by +0.3% and −0.3% in the plane and +0.0% along its normal", "values": {"valence_offset_eV": -0.69, "conduction_offset_eV": 1.0, "work_of_separation_J_per_m2": 0.71, "shortest_distance_across_A": 2.56, "interface_dipole_eV": 0.28, "alignment": "straddling (type I), with the lower conduction edge in InSb and the higher valence edge in InSb"}, "standard_errors": {}, "definitions": {"valence_offset_eV": "The film's valence edge less the substrate's.", "conduction_offset_eV": "The film's conduction edge less the substrate's.", "work_of_separation_J_per_m2": "The energy to part the interface into two relaxed slabs, with the film still strained.", "shortest_distance_across_A": "The shortest distance between an atom of the substrate and one of the film.", "interface_dipole_eV": "How far joining raises the film's levels against the substrate's, from where a common vacuum level puts them."}, "search": ["the learned potential PET-MAD, with D3's dispersion, relaxed 32 placings, and has a work of separation of 0.69 J/m² for this one", "InSb ends, before relaxing and in one cell of its face, in InSb, InSb at 2.3 Å", "InGaP₂ ends, before relaxing and in one cell of its face, in InGaP₂, InGaP₂ at 2.1 Å", "InGaP₂'s indices are on its ordered cell's axes, and its (112) is the (110) face of its parent zincblende"], "other_endings": [], "bonding": "shortest distance across 2.56 Å (P–Sb, the film's atom first); contacts within 1.17 times their covalent radii and 0.7 Å of both atoms' shortest: P–Sb 1.1 per nm² at 2.56 Å, P–In 3.3 per nm² at 2.58–2.89 Å, Ga–Sb 1.1 per nm² at 2.70 Å, In–In 1.1 per nm² at 2.77 Å, In–Sb 1.1 per nm² at 2.81 Å", "structure": {"cell_A": [[4.616, 6.528, 0.0], [-9.231, 6.528, 0.0], [0.0, 0.0, 57.6]], "symbols": "In Sb In Sb In Sb In Sb In Sb In Sb In Sb In Sb In Sb In Sb In Sb In Sb In Sb In Sb In Sb In Sb In Sb In Sb In Sb In Sb In Sb In Sb In Sb In Sb In Sb In Sb In Sb In Sb In Sb In Sb P In Ga P P In Ga P P In Ga P P In Ga P P In Ga P P In Ga P P In Ga P P In Ga P P In Ga P P In Ga P P In Ga P P In Ga P P In Ga P P In Ga P P In Ga P P In Ga P P In Ga P P In Ga P P In Ga P P In Ga P P In Ga P P In Ga P", "substrate_atoms": 60, "positions_from_the_learned_potential_A": [[-2.31, 10.26, 7.79], [-4.62, 11.63, 6.97], [-4.61, 6.47, 9.47], [-2.3, 8.11, 9.57], [-2.31, 9.79, 11.84], [-4.62, 11.42, 11.84], [-4.62, 6.53, 14.15], [-2.31, 8.16, 14.15], [-2.31, 9.79, 16.46], [-4.62, 11.42, 16.46], [-4.62, 6.53, 18.77], [-2.31, 8.16, 18.77], [-2.31, 9.79, 21.07], [-4.62, 11.42, 21.07], [-4.62, 6.53, 23.38], [-2.31, 8.16, 23.38], [-2.36, 9.79, 25.64], [-4.59, 11.44, 25.66], [-4.64, 6.23, 27.79], [-2.74, 8.31, 27.99], [2.3, 3.73, 7.79], [0.0, 5.1, 6.97], [-4.61, 13.0, 9.47], [-6.92, 8.11, 9.57], [2.31, 3.26, 11.84], [-0.0, 4.9, 11.84], [0.0, 0.0, 14.15], [-6.92, 8.16, 14.15], [-6.92, 9.79, 16.46], [-0.0, 4.9, 16.46], [0.0, 0.0, 18.77], [-6.92, 8.16, 18.77], [2.31, 3.26, 21.07], [-0.0, 4.9, 21.07], [0.0, 0.0, 23.38], [-6.92, 8.16, 23.38], [2.23, 3.47, 25.63], [-0.07, 5.1, 25.84], [-9.02, 6.4, 28.05], [-6.81, 8.16, 27.8], [-2.31, 3.73, 7.79], [-4.62, 5.1, 6.97], [0.01, 6.47, 9.47], [2.31, 8.11, 9.57], [-2.31, 3.26, 11.84], [-4.62, 4.9, 11.84], [0.0, 6.53, 14.15], [-2.31, 1.63, 14.15], [-2.31, 3.26, 16.46], [-4.62, 4.9, 16.46], [0.0, 6.53, 18.77], [2.31, 8.16, 18.77], [-2.31, 3.26, 21.07], [-4.62, 4.9, 21.07], [0.0, 6.53, 23.38], [-2.31, 1.63, 23.38], [-2.15, 3.22, 25.68], [-4.56, 4.69, 25.53], [-0.31, 6.96, 28.16], [2.48, 7.9, 27.8], [-6.35, 8.27, 50.63], [0.39, 6.14, 49.96], [-1.98, 2.82, 49.89], [-4.09, 11.85, 50.47], [-0.53, 1.75, 48.41], [1.84, 2.63, 48.45], [4.14, 5.9, 48.38], [1.9, 5.15, 48.23], [-3.97, 11.57, 46.43], [-1.61, 2.68, 46.31], [0.68, 5.92, 46.31], [-6.21, 8.46, 46.28], [1.82, 5.04, 44.42], [4.18, 5.93, 44.33], [1.86, 2.66, 44.33], [-0.4, 1.92, 44.25], [-6.25, 8.33, 42.41], [0.73, 5.95, 42.33], [-1.58, 2.69, 42.32], [-3.84, 11.73, 42.24], [-0.46, 1.82, 40.41], [1.9, 2.71, 40.32], [4.2, 5.97, 40.32], [1.94, 5.23, 40.23], [-3.91, 11.64, 38.4], [-1.55, 2.73, 38.32], [0.76, 5.99, 38.31], [-6.12, 8.51, 38.23], [1.88, 5.13, 36.39], [4.24, 6.02, 36.31], [1.92, 2.75, 36.31], [-0.34, 2.01, 36.22], [-6.26, 8.43, 34.35], [0.78, 6.01, 34.35], [-1.52, 2.77, 34.28], [-3.75, 11.81, 34.22], [-0.48, 1.91, 32.28], [1.89, 2.73, 32.19], [-4.86, 12.6, 32.27], [2.16, 5.23, 32.34], [-3.84, 11.76, 30.27], [-1.73, 2.76, 30.21], [0.65, 6.31, 31.02], [-6.0, 8.43, 30.21], [-1.73, 5.01, 50.63], [-4.22, 9.4, 49.96], [-6.6, 6.09, 49.89], [0.52, 8.58, 50.47], [-5.14, 5.01, 48.41], [-2.77, 5.9, 48.45], [-0.47, 9.17, 48.38], [-2.72, 8.41, 48.23], [0.64, 8.3, 46.43], [-6.23, 5.94, 46.31], [-3.94, 9.18, 46.31], [-1.6, 5.2, 46.28], [-2.8, 8.31, 44.42], [-0.44, 9.19, 44.33], [-2.75, 5.93, 44.33], [-5.01, 5.19, 44.25], [-1.63, 5.07, 42.41], [-3.89, 9.22, 42.33], [-6.2, 5.95, 42.32], [0.77, 8.47, 42.24], [-5.08, 5.09, 40.41], [-2.72, 5.97, 40.32], [-0.41, 9.23, 40.32], [-2.68, 8.49, 40.23], [0.71, 8.37, 38.4], [-6.16, 5.99, 38.32], [-3.86, 9.26, 38.31], [-1.51, 5.25, 38.23], [-2.74, 8.39, 36.39], [-0.38, 9.28, 36.31], [-2.69, 6.01, 36.31], [-4.95, 5.27, 36.22], [-1.58, 5.15, 34.35], [-3.89, 9.28, 34.32], [-6.13, 6.07, 34.33], [0.84, 8.53, 34.27], [-5.01, 5.15, 32.47], [-2.65, 6.04, 32.2], [-0.47, 9.34, 32.47], [-2.71, 8.58, 32.22], [0.45, 8.54, 30.51], [-5.92, 5.78, 30.22], [-3.8, 9.38, 30.24], [-1.23, 5.28, 30.15]], "relaxed_positions_A": [[-2.31, 10.26, 7.79], [-4.62, 11.63, 6.97], [-4.61, 6.47, 9.47], [-2.3, 8.11, 9.57], [-2.31, 9.79, 11.84], [-4.62, 11.42, 11.84], [-4.62, 6.53, 14.15], [-2.31, 8.16, 14.15], [-2.31, 9.79, 16.46], [-4.62, 11.42, 16.46], [-4.62, 6.53, 18.77], [-2.31, 8.16, 18.77], [-2.31, 9.79, 21.07], [-4.62, 11.42, 21.07], [-4.62, 6.53, 23.38], [-2.31, 8.16, 23.38], [-2.36, 9.77, 25.64], [-4.58, 11.44, 25.65], [-4.67, 6.21, 27.81], [-2.75, 8.31, 27.99], [2.3, 3.73, 7.79], [0.0, 5.1, 6.97], [-4.61, 13.0, 9.47], [-6.92, 8.11, 9.57], [2.31, 3.26, 11.84], [0.0, 4.9, 11.84], [0.0, 0.0, 14.15], [-6.92, 8.16, 14.15], [-6.92, 9.79, 16.46], [0.0, 4.9, 16.46], [0.0, 0.0, 18.77], [-6.92, 8.16, 18.77], [2.31, 3.26, 21.07], [0.0, 4.9, 21.07], [0.0, 0.0, 23.38], [-6.92, 8.16, 23.38], [2.23, 3.47, 25.62], [-0.06, 5.12, 25.85], [-9.04, 6.38, 28.05], [-6.84, 8.17, 27.8], [-2.31, 3.73, 7.79], [-4.62, 5.1, 6.97], [0.01, 6.47, 9.47], [2.31, 8.11, 9.57], [-2.31, 3.26, 11.84], [-4.62, 4.9, 11.84], [0.0, 6.53, 14.15], [-2.31, 1.63, 14.15], [-2.31, 3.26, 16.46], [-4.62, 4.9, 16.46], [0.0, 6.53, 18.77], [2.31, 8.16, 18.77], [-2.31, 3.26, 21.07], [-4.62, 4.9, 21.07], [0.0, 6.53, 23.38], [-2.31, 1.63, 23.38], [-2.13, 3.24, 25.66], [-4.56, 4.69, 25.52], [-0.31, 7.0, 28.2], [2.48, 7.92, 27.81], [-6.35, 8.26, 50.65], [0.4, 6.13, 49.98], [-1.98, 2.81, 49.91], [-4.09, 11.84, 50.49], [-0.52, 1.74, 48.43], [1.84, 2.62, 48.47], [4.14, 5.89, 48.4], [1.9, 5.14, 48.25], [-3.97, 11.56, 46.45], [-1.61, 2.67, 46.33], [0.68, 5.91, 46.33], [-6.21, 8.45, 46.3], [1.82, 5.03, 44.44], [4.18, 5.92, 44.35], [1.87, 2.65, 44.35], [-0.4, 1.91, 44.27], [-6.24, 8.32, 42.43], [0.73, 5.94, 42.35], [-1.58, 2.68, 42.34], [-3.84, 11.72, 42.26], [-0.46, 1.81, 40.43], [1.9, 2.7, 40.34], [4.2, 5.96, 40.34], [1.94, 5.22, 40.25], [-3.91, 11.63, 38.42], [-1.54, 2.72, 38.34], [0.76, 5.98, 38.33], [-6.12, 8.5, 38.25], [1.88, 5.12, 36.42], [4.24, 6.0, 36.33], [1.93, 2.74, 36.33], [-0.34, 2.0, 36.24], [-6.26, 8.42, 34.37], [0.78, 6.0, 34.36], [-1.52, 2.76, 34.3], [-3.74, 11.81, 34.24], [-0.48, 1.9, 32.3], [1.89, 2.72, 32.2], [-4.84, 12.6, 32.29], [2.18, 5.23, 32.35], [-3.83, 11.75, 30.28], [-1.73, 2.77, 30.23], [0.67, 6.31, 31.06], [-6.0, 8.43, 30.21], [-1.73, 5.0, 50.65], [-4.22, 9.39, 49.98], [-6.59, 6.08, 49.91], [0.52, 8.57, 50.49], [-5.14, 5.0, 48.43], [-2.77, 5.89, 48.47], [-0.47, 9.16, 48.4], [-2.72, 8.4, 48.25], [0.65, 8.29, 46.45], [-6.22, 5.93, 46.33], [-3.93, 9.17, 46.33], [-1.59, 5.19, 46.3], [-2.8, 8.3, 44.44], [-0.44, 9.18, 44.35], [-2.75, 5.92, 44.35], [-5.01, 5.18, 44.27], [-1.63, 5.06, 42.43], [-3.88, 9.2, 42.35], [-6.2, 5.94, 42.34], [0.77, 8.46, 42.26], [-5.08, 5.08, 40.43], [-2.71, 5.96, 40.34], [-0.41, 9.22, 40.34], [-2.67, 8.48, 40.25], [0.71, 8.36, 38.42], [-6.16, 5.98, 38.34], [-3.86, 9.25, 38.33], [-1.5, 5.24, 38.25], [-2.74, 8.38, 36.42], [-0.38, 9.27, 36.33], [-2.69, 6.0, 36.33], [-4.95, 5.26, 36.24], [-1.59, 5.15, 34.36], [-3.89, 9.28, 34.34], [-6.12, 6.06, 34.35], [0.84, 8.52, 34.28], [-5.0, 5.14, 32.48], [-2.64, 6.05, 32.2], [-0.48, 9.32, 32.48], [-2.72, 8.58, 32.23], [0.46, 8.54, 30.52], [-5.92, 5.78, 30.24], [-3.8, 9.38, 30.24], [-1.21, 5.29, 30.16]], "largest_force_eV_per_A": 0.016}, "notes_on_the_results": {"warnings": ["r²SCAN inverts InSb's bands, at least with spin–orbit coupling, so its shifts are those of its p and s levels at Γ, which were told apart once beforehand. Its edges are less sure for that."]}, "run_times": ["structure search with the learned potential PET-MAD and D3 (148 atoms): 157 s on 16 vCPUs (Intel Xeon).", "r²SCAN+rVV10 potentials and edges of a bulk crystal in our DFT code, 2 runs (2 to 4 atoms): 5 s each on 16 vCPUs (AMD EPYC).", "HSE06 band edges of a bulk crystal in our DFT code, 2 runs (2 to 4 atoms): 6 to 8 s each on 16 vCPUs (AMD EPYC).", "r²SCAN+rVV10 relaxation of a slab in our DFT code, 3 runs (60 to 148 atoms): 125 to 307 s each on 16 vCPUs (Intel Xeon).", "r²SCAN+rVV10 single point of a slab in our DFT code, 3 runs (60 to 148 atoms): 34 to 419 s each on 16 vCPUs (AMD EPYC, Intel Xeon)."]}